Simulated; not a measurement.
{"material": "Cmcm BaPdS₂(110) on P6₃/mmc GaS(0001)", "family": "junctions of semiconductors and insulators", "design": {"substrate": "GaS", "film": "BaPdS2", "fit": 1}, "method": "One abrupt interface between two stoichiometric slabs in vacuum, at 0 K, with the film strained to the substrate. Indices are on the axes of each space group's standard setting. Each crystal was relaxed beforehand in r²SCAN+rVV10 in VASP. The learned potential PET-MAD ranked its faces and endings, and with D3 chose the arrangement, and but for magnetic metals and some other magnets set the film's thinning and inner displacements and each slab's far face, which DFT holds as they are. r²SCAN+rVV10 in our DFT code (PAW, 480 eV, dipole correction) relaxed up to 6 Å on each side of the interface, and the same atoms of each slab alone, for up to three pairs of endings. The values are those of the pair with the highest work of separation less the cost of its two cuts, which is the potential's less what the bare slabs gain in DFT. Band edges are those of the unstrained bulk crystals in HSE06, plus any spin–orbit shift from r²SCAN in VASP, lined up by the atoms' potentials in each slab's middle, and followed to the interface along any field there.", "check_against_measurements": {"summary": "The valence offsets were compared with published measurements on 103 pairs, whatever face was measured, and the conduction offsets on 40, many of them derived from measured gaps. They were 0.91 and 0.93 eV off (root mean square). Half of the valence offsets were within 0.38 eV, but 19 missed by over 1 eV, and the worst by 3.9 eV. Sorted afterwards, those with a face that is said to be made neutral by a partly filled plane, or with a warning of a field, did no better than predicting no change, and those with a gap of over 6 eV were about 1.2 eV off. The work and the dipole are unchecked. About a fifth of the library was added after this comparison: most of its magnets, ordered alloys and semimetals, every crystal of over 24 atoms, and those with Pr, Nd or a noble gas.", "properties": {"valence offset": {"bar": "missed, with a mean error in a change of 0.92 eV, against a bar of 0.35 and 1.76 for predicting no change", "least_change_taken_as_resolved": "0.95 eV"}, "conduction offset": {"bar": "missed, with a mean error in a change of 0.70 eV, against a bar of 0.35 and 1.42 for predicting no change", "least_change_taken_as_resolved": "0.95 eV"}}}, "warnings": ["Nothing tests how far the two crystals would react in time, or whether this interface could be grown. Other faces, endings or oxygen contents can give very different values."], "substrate": {"formula": "GaS", "space_group": "P6_3/mmc", "lattice_lengths_A": [3.578, 3.578, 15.471], "face": "(0001)", "cells_in_the_ending": 1, "outer_planes_before_relaxing": "S, Ga at 1.1 Å", "on_the_relaxed_bare_face": "each element's outermost atom lies at a depth of 0.0 Å for S and 1.1 Å for Ga", "hse06_gap_eV": 2.28, "r2scan_rvv10_gap_without_spin_orbit_coupling_eV": 1.82, "spin_orbit_coupling_included": true, "bare_ionisation_energy_eV": 6.06, "bare_electron_affinity_eV": 3.79}, "film": {"formula": "BaPdS2", "space_group": "Cmcm", "lattice_lengths_A": [6.777, 10.667, 5.605], "face": "(110)", "cells_in_the_ending": 1, "outer_planes_before_relaxing": "BaS, S at 1.2 Å, Pd₂ at 2.0 Å, S at 2.8 Å", "on_the_relaxed_bare_face": "each element's outermost atom lies at a depth of 0.0 Å for S, 0.2 Å for Ba and 1.9 Å for Pd", "note": "The lattice lengths are the unstrained crystal's, and the bare levels the strained film's.", "hse06_gap_eV": 1.2, "r2scan_rvv10_gap_without_spin_orbit_coupling_eV": 0.33, "spin_orbit_coupling_included": true, "bare_ionisation_energy_eV": 3.96, "bare_electron_affinity_eV": 2.76}, "fit": "2 cells of BaPdS₂(110) on 6 of GaS(0001), with [1-10] along [1-100], in 66.5 Å² and 136 atoms; the film is strained by −1.9% and −4.2% in the plane and +2.3% along its normal", "values": {"valence_offset_eV": 1.27, "conduction_offset_eV": 0.2, "work_of_separation_J_per_m2": 0.3, "shortest_distance_across_A": 3.5, "interface_dipole_eV": -0.83, "alignment": "staggered (type II), with the lower conduction edge in GaS and the higher valence edge in BaPdS₂"}, "standard_errors": {}, "definitions": {"valence_offset_eV": "The film's valence edge less the substrate's.", "conduction_offset_eV": "The film's conduction edge less the substrate's.", "work_of_separation_J_per_m2": "The energy to part the interface into two relaxed slabs, with the film still strained.", "shortest_distance_across_A": "The shortest distance between an atom of the substrate and one of the film.", "interface_dipole_eV": "How far joining raises the film's levels against the substrate's, from where a common vacuum level puts them."}, "search": ["the learned potential PET-MAD, with D3's dispersion, relaxed 32 placings, and has a work of separation of 0.41 J/m² for this one", "GaS ends, before relaxing and in one cell of its face, in S, Ga at 1.1 Å", "BaPdS₂ ends, before relaxing and in one cell of its face, in BaS, S at 1.2 Å, Pd₂ at 2.0 Å, S at 2.8 Å"], "other_endings": [], "bonding": "shortest distance across 3.50 Å (S–S, the film's atom first); contacts within 1.17 times their covalent radii and 0.7 Å of both atoms' shortest: Ba–S 6.0 per nm² at 3.53–3.66 Å", "structure": {"cell_A": [[0.0, 6.198, 0.0], [-10.735, 0.0, 0.0], [0.0, 0.0, 57.6]], "symbols": "S Ga Ga S S Ga Ga S S Ga Ga S S Ga Ga S S Ga Ga S S Ga Ga S S Ga Ga S S Ga Ga S S Ga Ga S S Ga Ga S S Ga Ga S S Ga Ga S S Ga Ga S S Ga Ga S S Ga Ga S S Ga Ga S S Ga Ga S S Ga Ga S Ba S S Pd Pd S S Ba Ba S S Pd Pd S S Ba Ba S S Pd Pd S S Ba Ba S S Pd Pd S S Ba Ba S S Pd Pd S S Ba Ba S S Pd Pd S S Ba Ba S S Pd Pd S S Ba Ba S S Pd Pd S S Ba", "substrate_atoms": 72, "positions_from_the_learned_potential_A": [[-7.16, 2.07, 6.53], [-5.37, 1.04, 7.61], [-5.37, 1.03, 10.05], [-7.16, 2.07, 11.13], [-5.37, 1.03, 14.28], [-7.16, 2.07, 15.36], [-7.16, 2.07, 17.79], [-5.37, 1.03, 18.87], [-7.16, 2.07, 22.02], [-5.37, 1.04, 23.07], [-5.38, 1.04, 25.5], [-7.15, 2.06, 26.66], [-8.95, 5.17, 6.53], [-7.16, 4.13, 7.61], [-7.15, 4.13, 10.05], [-8.95, 5.16, 11.13], [-7.16, 4.13, 14.28], [-8.95, 5.16, 15.36], [-8.95, 5.16, 17.79], [-7.16, 4.13, 18.87], [-8.95, 5.16, 22.02], [-7.16, 4.13, 23.09], [-7.15, 4.11, 25.55], [-8.94, 5.19, 26.61], [-3.58, 2.07, 6.53], [-1.79, 1.04, 7.61], [-1.79, 1.03, 10.05], [-3.58, 2.07, 11.13], [-1.79, 1.03, 14.28], [-3.58, 2.07, 15.36], [-3.58, 2.07, 17.79], [-1.79, 1.03, 18.87], [-3.58, 2.07, 22.02], [-1.79, 1.03, 23.08], [-1.77, 1.0, 25.52], [-3.57, 2.04, 26.6], [-5.37, 5.17, 6.53], [-3.58, 4.13, 7.61], [-3.58, 4.13, 10.05], [-5.37, 5.16, 11.13], [-3.58, 4.13, 14.28], [-5.37, 5.16, 15.36], [-5.37, 5.16, 17.79], [-3.58, 4.13, 18.87], [-5.37, 5.16, 22.02], [-3.58, 4.13, 23.09], [-3.56, 4.13, 25.55], [-5.36, 5.18, 26.62], [-10.74, 2.07, 6.53], [-8.95, 1.04, 7.61], [-8.94, 1.03, 10.05], [0.0, 2.07, 11.13], [-8.95, 1.03, 14.28], [0.0, 2.07, 15.36], [0.0, 2.07, 17.79], [-8.95, 1.03, 18.87], [0.0, 2.07, 22.02], [-8.94, 1.04, 23.07], [-8.93, 1.06, 25.5], [-10.73, 2.05, 26.63], [-1.79, 5.17, 6.53], [-0.0, 4.13, 7.61], [-10.73, 4.13, 10.05], [-1.79, 5.16, 11.13], [0.0, 4.13, 14.28], [-1.79, 5.16, 15.36], [-1.79, 5.16, 17.79], [0.0, 4.13, 18.87], [-1.79, 5.16, 22.02], [-0.0, 4.13, 23.09], [-0.01, 4.13, 25.56], [-1.79, 5.17, 26.68], [-6.94, 4.55, 50.9], [-6.94, 1.47, 51.07], [-4.26, 3.41, 49.95], [-5.59, 1.61, 49.15], [-2.92, 1.62, 49.14], [-6.94, 6.07, 48.28], [-4.26, 1.71, 47.17], [-4.26, 4.76, 47.03], [-6.94, 1.23, 45.31], [-6.94, 4.3, 45.21], [-4.26, 6.09, 44.07], [-5.6, 4.32, 43.27], [-2.91, 4.34, 43.26], [-6.94, 2.57, 42.46], [-4.26, 4.36, 41.32], [-4.26, 1.23, 41.22], [-6.94, 3.86, 39.46], [-6.94, 0.73, 39.36], [-4.26, 2.53, 38.22], [-5.6, 0.76, 37.42], [-2.91, 0.77, 37.41], [-6.94, 5.2, 36.61], [-4.26, 0.8, 35.47], [-4.26, 3.86, 35.37], [-6.94, 0.3, 33.62], [-6.95, 3.36, 33.59], [-4.26, 5.22, 32.38], [-5.61, 3.45, 31.6], [-2.92, 3.44, 31.58], [-6.95, 1.67, 30.78], [-4.28, 3.58, 29.71], [-4.27, 0.5, 29.62], [-1.57, 4.55, 50.9], [-1.58, 1.47, 51.07], [-9.62, 3.41, 49.95], [-0.22, 1.61, 49.15], [-8.29, 1.62, 49.14], [-1.57, 6.07, 48.28], [-9.63, 1.71, 47.17], [-9.62, 4.76, 47.03], [-1.57, 1.23, 45.31], [-1.57, 4.3, 45.21], [-9.63, 6.09, 44.07], [-0.23, 4.32, 43.27], [-8.28, 4.34, 43.26], [-1.57, 2.57, 42.46], [-9.63, 4.36, 41.32], [-9.63, 1.23, 41.22], [-1.57, 3.86, 39.46], [-1.57, 0.73, 39.36], [-9.63, 2.53, 38.22], [-0.23, 0.76, 37.42], [-8.28, 0.77, 37.41], [-1.57, 5.2, 36.61], [-9.63, 0.8, 35.47], [-9.63, 3.86, 35.37], [-1.57, 0.3, 33.6], [-1.57, 3.36, 33.57], [-9.63, 5.23, 32.38], [-0.24, 3.45, 31.58], [-8.28, 3.45, 31.6], [-1.58, 1.67, 30.73], [-9.61, 3.59, 29.7], [-9.63, 0.52, 29.62]], "relaxed_positions_A": [[-7.16, 2.07, 6.53], [-5.37, 1.04, 7.61], [-5.37, 1.03, 10.05], [-7.16, 2.07, 11.13], [-5.37, 1.03, 14.28], [-7.16, 2.07, 15.36], [-7.16, 2.07, 17.79], [-5.37, 1.03, 18.87], [-7.16, 2.07, 22.02], [-5.37, 1.03, 23.07], [-5.38, 1.04, 25.5], [-7.16, 2.07, 26.62], [-8.95, 5.17, 6.53], [-7.16, 4.13, 7.61], [-7.15, 4.13, 10.05], [-8.95, 5.16, 11.13], [-7.16, 4.13, 14.28], [-8.95, 5.16, 15.36], [-8.95, 5.16, 17.79], [-7.16, 4.13, 18.87], [-8.95, 5.16, 22.02], [-7.16, 4.13, 23.09], [-7.15, 4.12, 25.54], [-8.94, 5.2, 26.58], [-3.58, 2.07, 6.53], [-1.79, 1.04, 7.61], [-1.79, 1.03, 10.05], [-3.58, 2.07, 11.13], [-1.79, 1.03, 14.28], [-3.58, 2.07, 15.36], [-3.58, 2.07, 17.79], [-1.79, 1.03, 18.87], [-3.58, 2.07, 22.02], [-1.79, 1.03, 23.08], [-1.78, 1.01, 25.5], [-3.57, 2.04, 26.58], [-5.37, 5.17, 6.53], [-3.58, 4.13, 7.61], [-3.58, 4.13, 10.05], [-5.37, 5.16, 11.13], [-3.58, 4.13, 14.28], [-5.37, 5.16, 15.36], [-5.37, 5.16, 17.79], [-3.58, 4.13, 18.87], [-5.37, 5.16, 22.02], [-3.58, 4.13, 23.1], [-3.57, 4.14, 25.55], [-5.37, 5.19, 26.61], [-10.74, 2.07, 6.53], [-8.95, 1.04, 7.61], [-8.94, 1.03, 10.05], [0.0, 2.07, 11.13], [-8.95, 1.03, 14.28], [0.0, 2.07, 15.36], [0.0, 2.07, 17.79], [-8.95, 1.03, 18.87], [0.0, 2.07, 22.02], [-8.94, 1.04, 23.07], [-8.93, 1.06, 25.49], [-10.74, 2.05, 26.6], [-1.79, 5.17, 6.53], [-0.0, 4.13, 7.61], [-10.73, 4.13, 10.05], [-1.79, 5.16, 11.13], [0.0, 4.13, 14.28], [-1.79, 5.16, 15.36], [-1.79, 5.16, 17.79], [0.0, 4.13, 18.87], [-1.79, 5.16, 22.02], [-0.0, 4.13, 23.1], [-0.01, 4.13, 25.55], [-1.79, 5.17, 26.65], [-6.94, 4.57, 50.88], [-6.95, 1.49, 51.06], [-4.26, 3.43, 49.93], [-5.59, 1.63, 49.13], [-2.92, 1.64, 49.13], [-6.94, 6.09, 48.27], [-4.26, 1.73, 47.15], [-4.26, 4.78, 47.02], [-6.94, 1.25, 45.3], [-6.94, 4.32, 45.19], [-4.26, 6.11, 44.05], [-5.6, 4.34, 43.25], [-2.92, 4.36, 43.25], [-6.94, 2.59, 42.44], [-4.26, 4.38, 41.3], [-4.26, 1.25, 41.2], [-6.94, 3.88, 39.45], [-6.94, 0.75, 39.34], [-4.26, 2.55, 38.21], [-5.6, 0.78, 37.4], [-2.92, 0.79, 37.4], [-6.94, 5.22, 36.59], [-4.26, 0.82, 35.45], [-4.26, 3.88, 35.35], [-6.94, 0.32, 33.6], [-6.95, 3.37, 33.53], [-4.26, 5.2, 32.38], [-5.61, 3.44, 31.55], [-2.92, 3.44, 31.53], [-6.94, 1.65, 30.72], [-4.28, 3.56, 29.65], [-4.26, 0.49, 29.72], [-1.57, 4.57, 50.88], [-1.58, 1.49, 51.06], [-9.63, 3.43, 49.93], [-0.23, 1.63, 49.13], [-8.29, 1.64, 49.13], [-1.58, 6.09, 48.27], [-9.63, 1.73, 47.15], [-9.63, 4.78, 47.02], [-1.58, 1.25, 45.3], [-1.58, 4.32, 45.19], [-9.63, 6.11, 44.05], [-0.23, 4.34, 43.25], [-8.28, 4.36, 43.25], [-1.58, 2.59, 42.44], [-9.63, 4.38, 41.3], [-9.63, 1.25, 41.2], [-1.58, 3.88, 39.45], [-1.58, 0.75, 39.34], [-9.63, 2.55, 38.21], [-0.23, 0.78, 37.4], [-8.28, 0.79, 37.4], [-1.58, 5.22, 36.59], [-9.63, 0.82, 35.45], [-9.63, 3.88, 35.35], [-1.58, 0.32, 33.59], [-1.58, 3.37, 33.51], [-9.63, 5.19, 32.38], [-0.24, 3.43, 31.53], [-8.28, 3.44, 31.55], [-1.58, 1.66, 30.69], [-9.61, 3.56, 29.65], [-9.62, 0.49, 29.72]], "largest_force_eV_per_A": 0.012}, "run_times": ["structure search with the learned potential PET-MAD and D3 (136 atoms): 199 s on 16 vCPUs (AMD EPYC).", "r²SCAN+rVV10 potentials and edges of a bulk crystal in our DFT code, 2 runs (8 atoms): 5 to 9 s each on 16 vCPUs (AMD EPYC, Intel Xeon).", "HSE06 band edges of a bulk crystal in our DFT code, 2 runs (8 atoms): 5 to 12 s each on 16 vCPUs (AMD EPYC).", "r²SCAN+rVV10 relaxation of a slab in our DFT code, 3 runs (64 to 136 atoms): 32 to 792 s each on 16 vCPUs (AMD EPYC, Intel Xeon).", "r²SCAN+rVV10 single point of a slab in our DFT code, 3 runs (64 to 136 atoms): 44 to 185 s each on 16 vCPUs (AMD EPYC, Intel Xeon)."]}